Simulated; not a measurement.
{"film": "amorphous Ga–Zn oxide (Ga:Zn = 5:1)", "defect": "an oxygen vacancy", "series": "Oxygen vacancies in amorphous Ga–Zn oxide (Ga:Zn = 5:1), from site to site", "method": "Plane-wave PAW DFT in our DFT code, at the one k-point (¼, ¼, ¼) and at the film's own fixed lattice. r²SCAN found the structures, with the middle of a smooth cutoff at 330 eV in the searches and then at 540 eV. HSE06, DD-PBE0 and HISS are single points at those structures, at 510 eV. DD-PBE0 has 1/ε∞ = 0.309 of exact exchange, by the film's calculated ε∞, and HISS is a double range-separated hybrid. An even number of electrons was relaxed without spin, and then tested for a lower magnetic state in r²SCAN, but in the hybrids only at saddles with a narrow gap. \"HSE06, relaxed\" is no single point, but has each structure converged again in HSE06. At each charge DFT relaxed starting structures about the site, and for a full shell that stayed there a learned potential proposed more. The lowest form at the site was taken, which needn't be the lowest in the cell. Where hops were searched, it then settled, step by step, into any lower minimum that it reaches with its electrons kept, either over less than 0.2 eV or, if that minimum is no hop away, by a way no higher than its lowest hop. Values are for the settled form unless they say otherwise. A vacancy lies at that O site of the perfect film which is left over when all O are matched to those by the least movement, so it can move while trapped electrons stay on some of the same metals. An ionised one often settles at another site, and its main level then includes that move. Annealing, which wasn't done, would let an ionised one find lower sites and the glass close up further about it, and so raise its levels. A hop moves an O or H by over 1.5 Å to another site, or changes what an H is bonded to. It keeps any trapped electrons at every minimum and saddle on its way, and in r²SCAN has a barrier back of at least 0.15 eV. Its barrier is r²SCAN's highest saddle over the start, with no zero-point energy or correction for images. Where it has several, those within 0.1 eV of that one were tested too, and some lower ones, as where its prefactor is large. Its rate adds the waiting time over any of them that lengthens the wait by a quarter or more in some method. An untested one may still be the slowest. A rate is along that one way, and counts no time in any minimum but the start. A hop's end may fall further. A single hop may be undone, so these aren't the activation energies of diffusion. Climbing-image nudged elastic bands (NEBs) ran towards the likeliest neighbouring minima. A saddle was sought at each hump, and any that converged was relaxed down both sides, until saddles, or NEBs with no hump, joined the two ends, or a few rounds had run. The lowest hops found are given, with each sort of end in turn. Rates are from harmonic transition-state theory with quantum modes and no thermal expansion, times Skodje and Truhlar's tunnelling factor for a parabolic barrier. A prefactor is one saddle's rate divided by exp(−barrier/kT), so it includes the zero-point energy, which the barrier leaves out. Every method's rate has r²SCAN's prefactor, in which any other mode within 15 cm⁻¹ of zero counts as 15. The modes are the whole cell's, at the lower cutoff. Structures and charges are r²SCAN's. In, Ga and Zn count as bonded to O within 2.65, 2.35 and 2.5 Å, and to H within 2.45, 2.2 and 2.25. A bond to O is broken or made if it passes that by 0.15 Å on both sides. Coordinates are in Å from the O, the vacant site, the H or the middle of two H.", "film's_making": "The film is modelled by 8 cubic, periodic and stoichiometric cells of 174 atoms, with no surface and no hydrogen of their own. A learned potential cooled each from a melt, at 10 K/ps from 1,900 to 700 K, at no pressure. r²SCAN relaxed the cells to zero pressure, though a cube keeps a shear stress of about 1 GPa, and aged them: it put a vacancy (neutral, and +2) or a proton at each O, or a hydride beside each metal atom, relaxed, undid that and relaxed again, and kept any form that was over 0.04 eV lower with no O–O or metal–metal bond. A wider search can still find lower ones. A sputtered or ALD film isn't made so, and its structure may differ.", "known_errors": "At 34 sites r²SCAN's search was repeated with twice the effort and another seed. Of their 50 lowest barriers, 37 stayed within 0.05 eV. The rest moved by a median of 24%, and three several-fold, mostly as the defect began in another form. At the full cutoff and with opposite finite differences, 12 hops' r²SCAN prefactors moved by 0.08 of a decade (root mean square; 20%), but the harmonic approximation itself wasn't tested. Converged again in cells eight times as large, in r²SCAN at the lower cutoff, 61 barriers moved by 0.10 eV (root mean square; 12% of their mean), and most where the defect rearranges the film widely. Nine more had saddles whose filled level lay over r²SCAN's conduction edge or within 0.3 eV of it, and at least four of those ionised. Even with their electrons kept at the defect, the nine fell by 25% on average (17% in HSE06 at those structures), and two by over 75%. At the same structures, 31 r²SCAN barriers differed in VASP by 0.05 eV (root mean square; 6%). Against the RPA at the same structures, 36 barriers of defects with H were on average 12% lower in r²SCAN, and 7 to 8% in HSE06 and DD-PBE0, while HISS's scattered by 12%. For 24 of bare vacancies, the root mean square difference was 5% in HSE06 and DD-PBE0, 10% in r²SCAN and 14% in HISS. ", "lab_check": "We found no measured barrier or rate that is known to be this defect's, so these values are unchecked. Models of films' anneals and transistors' drift that were built on like calculations have missed their tests against measurements.", "cell": {"atoms": "Ga60 Zn12 O102", "side_Å": 12.78, "film's_density_g/cm³": 5.2}, "site": "cell 6, site 113 (Ga3), an O that was chosen at random, apart from its cell's others", "charges": [{"charge": "+2", "start": {"vacant_O_site_in_the_perfect_film,_which_isn't_the_chosen_one": {"its_metals_(and_how_many_O_each_has)": "Ga at 1.94 Å (5 O), Ga at 1.95 Å (5 O), Ga at 1.97 Å (5 O)", "Bader_charge_e": -1.33, "electron's_potential_energy_over_the_mean_at_O_eV": 0.6}}, "search": "42 relaxations at neighbouring places, 100 NEBs and 111 saddles, after pooling with another search in this cell", "hops": [{"hop": "the vacancy moves", "saddles_on_the_way": 2, "at_the_highest": "a rearrangement on the way", "film's_change": {"furthest_move": "O by 1.59 Å", "move_over_0.5_Å": "10 O, 7 Ga and 2 Zn", "bonds_broken": "5 Ga–O and 2 Zn–O", "bonds_made": "7 Ga–O and 1 Zn–O"}, "saddle": {"its_unstable_mode_moves_most": "O", "moving_O's_metals": "Ga at 1.84 Å (4 O), Zn at 2.16 Å (6 O), Ga at 2.17 Å (4 O), Ga at 2.27 Å (6 O)", "atoms_within_3.5_Å_of_the_moving_O_xyz": "O 0.00 0.00 0.00; Ga -1.74 0.51 0.27; Zn 0.64 1.17 -1.70; Ga 2.11 -0.22 0.48; Ga -0.09 -1.82 -1.36; O 1.90 -0.88 -1.21; O -0.54 -0.47 -2.65; O -1.91 1.76 1.66; O 1.97 2.33 -0.70; O 2.14 -1.17 2.02; O -3.01 -0.77 0.66; O 0.39 -3.17 0.23; O -1.35 -0.88 2.79; O -2.89 0.83 -1.21; Zn 0.46 -1.55 2.89; O -0.90 2.34 -2.22", "imaginary_wavenumber_cm⁻¹": 74}, "end": {"metals_about_the_emptied_site": "Ga3"}, "end_over_the_start_eV": {"r²SCAN": 0.18, "HSE06": 0.17, "DD-PBE0": 0.11, "HISS": 0.02, "HSE06, relaxed": 0.17}, "barrier_eV": {"r²SCAN": 0.5, "HSE06": 0.53, "DD-PBE0": 0.52, "HISS": 0.54, "HSE06, relaxed": 0.53}, "barrier's_range_across_methods": {"eV": 0.03, "percent_of_their_mean": 6}, "repeats": [{"method": "Exact exchange with RPA correlation in our DFT code, on r²SCAN's orbitals, with a screening cutoff of 200 eV and at the same k-point and structures. The program warns of so coarse a mesh, but in one InGaZnO₄ cell a 2×2×2 one moved a level and two barriers by under 0.01 eV (about 1% of a barrier).", "barrier_eV": 0.52}], "zero-point_change_eV": 0.0, "other_saddles_that_slow_it": [{"over_r²SCAN's_highest_eV": {"r²SCAN": -0.01, "HSE06": -0.03, "DD-PBE0": -0.06, "HISS": -0.12}, "imaginary_wavenumber_cm⁻¹": 74, "zero-point_change_eV": 0.05, "prefactor_THz": {"100 °C": 0.69, "250 °C": 0.93, "400 °C": 1.1}}], "rates": {"100 °C": {"prefactor_THz": 3.5, "log10_of_the_rate_per_second": {"r²SCAN": 5.0, "HSE06": 4.9, "DD-PBE0": 5.2, "HISS": 5.3, "HSE06, relaxed": 4.9}, "range_in_decades": 0.4}, "250 °C": {"prefactor_THz": 3.8, "log10_of_the_rate_per_second": {"r²SCAN": 7.1, "HSE06": 6.9, "DD-PBE0": 7.2, "HISS": 7.3, "HSE06, relaxed": 7.0}, "range_in_decades": 0.4}, "400 °C": {"prefactor_THz": 3.9, "log10_of_the_rate_per_second": {"r²SCAN": 8.2, "HSE06": 8.1, "DD-PBE0": 8.3, "HISS": 8.4, "HSE06, relaxed": 8.1}, "range_in_decades": 0.3}}, "notes": ["Its rates count the other saddle given too, while the barrier and the prefactor beside them are those of r²SCAN's highest alone. A height over it is from single points at both saddles, as the search left them, with spin tested only at a narrow gap. Relaxed HSE06 takes HSE06's."]}, {"hop": "the vacancy moves", "saddles_on_the_way": 1, "film's_change": {"furthest_move": "O by 1.85 Å", "move_over_0.5_Å": "8 O and 2 Ga", "bonds_broken": "4 Ga–O and 1 Zn–O", "bonds_made": "2 Ga–O and 1 Zn–O"}, "saddle": {"its_unstable_mode_moves_most": "O", "moving_O's_metals": "Ga at 1.76 Å (4 O), Ga at 1.81 Å (5 O)", "atoms_within_3.5_Å_of_the_moving_O_xyz": "O 0.00 0.00 0.00; Ga 0.56 1.30 1.04; Ga 0.04 -1.62 -0.79; O 1.22 -2.21 0.71; O -1.59 -2.32 -0.12; O -1.03 2.34 1.26; O -0.91 2.15 -1.69; O 1.83 2.25 -0.03; O 0.04 -1.14 -2.67; O 1.50 0.86 2.66; Ga 2.84 1.21 -1.14; Ga -2.46 -1.82 1.43; Ga 2.97 -1.73 0.51", "imaginary_wavenumber_cm⁻¹": 82}, "end": {"metals_about_the_emptied_site": "Ga3"}, "end_over_the_start_eV": {"r²SCAN": 0.43, "HSE06": 0.49, "DD-PBE0": 0.54, "HISS": 0.61, "HSE06, relaxed": 0.49}, "barrier_eV": {"r²SCAN": 0.63, "HSE06": 0.68, "DD-PBE0": 0.7, "HISS": 0.73, "HSE06, relaxed": 0.67}, "barrier's_range_across_methods": {"eV": 0.09, "percent_of_their_mean": 14}, "zero-point_change_eV": -0.03, "rates": {"100 °C": {"prefactor_THz": 64.0, "log10_of_the_rate_per_second": {"r²SCAN": 5.3, "HSE06": 4.6, "DD-PBE0": 4.3, "HISS": 4.0, "HSE06, relaxed": 4.8}, "range_in_decades": 1.3}, "250 °C": {"prefactor_THz": 62.0, "log10_of_the_rate_per_second": {"r²SCAN": 7.7, "HSE06": 7.2, "DD-PBE0": 7.0, "HISS": 6.8, "HSE06, relaxed": 7.4}, "range_in_decades": 0.9}, "400 °C": {"prefactor_THz": 61.0, "log10_of_the_rate_per_second": {"r²SCAN": 9.1, "HSE06": 8.7, "DD-PBE0": 8.5, "HISS": 8.4, "HSE06, relaxed": 8.8}, "range_in_decades": 0.7}}}, {"hop": "the vacancy moves", "saddles_on_the_way": 1, "film's_change": {"furthest_move": "O by 2.32 Å", "move_over_0.5_Å": "4 O and 2 Ga", "bonds_broken": "2 Ga–O", "bonds_made": "3 Ga–O and 1 Zn–O"}, "saddle": {"its_unstable_mode_moves_most": "O", "moving_O's_metals": "Ga at 1.77 Å (4 O), Ga at 1.80 Å (4 O)", "atoms_within_3.5_Å_of_the_moving_O_xyz": "O 0.00 0.00 0.00; Ga 0.61 0.83 -1.44; Ga -0.64 -1.30 1.07; O 1.05 -1.95 1.57; O 0.91 -0.53 -2.68; Ga 2.38 -1.61 0.31; O 2.22 1.85 -0.85; O -2.35 1.75 0.84; O -1.75 -0.74 2.41; O -0.08 2.28 -2.38; O -1.58 -2.94 0.57; Ga -1.15 3.17 0.67; O 0.67 3.36 0.51", "imaginary_wavenumber_cm⁻¹": 101}, "end": {"metals_about_the_emptied_site": "Ga3"}, "end_over_the_start_eV": {"r²SCAN": 0.94, "HSE06": 1.04, "DD-PBE0": 1.11, "HISS": 1.37}, "barrier_eV": {"r²SCAN": 1.23, "HSE06": 1.31, "DD-PBE0": 1.37, "HISS": 1.57, "HSE06, relaxed": 1.31}, "barrier's_range_across_methods": {"eV": 0.35, "percent_of_their_mean": 26}, "zero-point_change_eV": -0.08, "rates": {"100 °C": {"prefactor_THz": 72.0, "log10_of_the_rate_per_second": {"r²SCAN": -2.7, "HSE06": -3.8, "DD-PBE0": -4.6, "HISS": -7.4, "HSE06, relaxed": -3.9}, "range_in_decades": 4.7}, "250 °C": {"prefactor_THz": 54.0, "log10_of_the_rate_per_second": {"r²SCAN": 1.9, "HSE06": 1.1, "DD-PBE0": 0.6, "HISS": -1.4, "HSE06, relaxed": 1.1}, "range_in_decades": 3.4}, "400 °C": {"prefactor_THz": 48.0, "log10_of_the_rate_per_second": {"r²SCAN": 4.5, "HSE06": 3.9, "DD-PBE0": 3.5, "HISS": 1.9, "HSE06, relaxed": 3.8}, "range_in_decades": 2.6}}, "notes": ["At the end, relaxing in HSE06 led to another structure, with a move of 1.0 Å, so that has no value."]}, {"hop": "the vacancy moves", "saddles_on_the_way": 1, "film's_change": {"furthest_move": "O by 2.32 Å", "move_over_0.5_Å": "5 O and 2 Ga", "bonds_broken": "2 Ga–O", "bonds_made": "1 Ga–O and 2 Zn–O"}, "saddle": {"its_unstable_mode_moves_most": "O", "moving_O's_metals": "Ga at 1.75 Å (4 O), Ga at 1.79 Å (4 O)", "atoms_within_3.5_Å_of_the_moving_O_xyz": "O 0.00 0.00 0.00; Ga -1.18 -1.26 0.25; Ga 0.58 1.61 0.52; O 1.65 1.64 -1.14; O 2.55 -0.41 0.99; O -2.75 -0.39 0.64; O -0.89 2.41 1.26; O -1.24 -2.26 -1.35; O -0.64 -2.60 1.42; Ga 2.99 0.47 -0.50; Ga 0.64 1.75 -2.68; Zn -2.67 1.58 1.04; Ga 1.88 -0.95 2.55; O 2.05 2.41 1.37", "imaginary_wavenumber_cm⁻¹": 145}, "end": {"metals_about_the_emptied_site": "Ga3"}, "end_over_the_start_eV": {"r²SCAN": 0.7, "HSE06": 0.77, "DD-PBE0": 0.85, "HISS": 1.01, "HSE06, relaxed": 0.77}, "barrier_eV": {"r²SCAN": 1.58, "HSE06": 1.6, "DD-PBE0": 1.61, "HISS": 1.65, "HSE06, relaxed": 1.6}, "barrier's_range_across_methods": {"eV": 0.07, "percent_of_their_mean": 5}, "zero-point_change_eV": -0.03, "rates": {"100 °C": {"prefactor_THz": 33.0, "log10_of_the_rate_per_second": {"r²SCAN": -7.8, "HSE06": -8.1, "DD-PBE0": -8.3, "HISS": -8.8, "HSE06, relaxed": -8.1}, "range_in_decades": 1.0}, "250 °C": {"prefactor_THz": 32.0, "log10_of_the_rate_per_second": {"r²SCAN": -1.7, "HSE06": -1.9, "DD-PBE0": -2.0, "HISS": -2.4, "HSE06, relaxed": -1.9}, "range_in_decades": 0.7}, "400 °C": {"prefactor_THz": 32.0, "log10_of_the_rate_per_second": {"r²SCAN": 1.7, "HSE06": 1.5, "DD-PBE0": 1.4, "HISS": 1.1, "HSE06, relaxed": 1.5}, "range_in_decades": 0.5}}}], "notes": ["The search ended while the defect was still finding lower forms, so few of this one's hops were tried."]}, {"charge": "0", "start": {"vacant_O_site_in_the_perfect_film": {"its_metals_(and_how_many_O_each_has)": "Ga at 1.83 Å (4 O), Ga at 1.84 Å (4 O), Ga at 1.92 Å (4 O)", "Bader_charge_e": -1.33, "electron's_potential_energy_over_the_mean_at_O_eV": -0.81}, "trapped_electrons": {"in_a_bond_whose_level_is_mixed_with_r²SCAN's_highest_valence_state,_or_lies_under_it": "Ga with 3 O (and gains 0.62 e), Ga with 3 O (and gains 0.62 e)", "closest_of_those_metals": "Ga–Ga at 2.40 Å, against 3.21 in the perfect film"}}, "search": "13 relaxations at neighbouring places, 23 NEBs and 15 saddles", "hops": [{"hop": "the vacancy moves", "saddles_on_the_way": 3, "film's_change": {"furthest_move": "O by 2.88 Å", "move_over_0.5_Å": "1 O and 4 Ga", "bonds_broken": "5 Ga–O", "bonds_made": "3 Ga–O"}, "saddle": {"its_unstable_mode_moves_most": "O", "moving_O's_metals": "Ga at 1.80 Å (4 O), Ga at 1.85 Å (3 O)", "atoms_within_3.5_Å_of_the_moving_O_xyz": "O 0.00 0.00 0.00; Ga 1.58 -0.81 -0.29; Ga -0.70 0.13 1.71; Ga 1.08 1.67 1.56; O 0.85 -2.42 -0.81; O 2.29 0.39 -1.57; O -0.82 1.40 -2.38; O -1.28 -1.61 2.08; O 0.34 2.88 0.38; Zn 0.39 2.54 -1.51; O -2.40 0.94 1.58; Ga -0.25 -2.19 -2.28; O 3.07 -1.11 0.77; O 2.84 1.67 0.97", "imaginary_wavenumber_cm⁻¹": 109}, "end": {"trapped_electrons": {"of_the_highest_filled_level": "Ga with 3 O has 31% (and gains 0.89 e), Ga with 4 O has 11% (and gains 0.24 e)", "closest_of_those_metals": "Ga–Ga at 2.62 Å, against 4.33 in the perfect film"}, "metals_about_the_emptied_site": "Ga3"}, "end_over_the_start_eV": {"r²SCAN": 0.75, "HSE06": 0.76, "DD-PBE0": 0.79, "HISS": 0.88, "HSE06, relaxed": 0.76}, "barrier_eV": {"r²SCAN": 1.75, "HSE06": 1.73, "DD-PBE0": 1.71, "HISS": 1.7, "HSE06, relaxed": 1.73}, "barrier's_range_across_methods": {"eV": 0.05, "percent_of_their_mean": 3}, "repeats": [{"method": "Exact exchange with RPA correlation in our DFT code, on r²SCAN's orbitals, with a screening cutoff of 200 eV and at the same k-point and structures. The program warns of so coarse a mesh, but in one InGaZnO₄ cell a 2×2×2 one moved a level and two barriers by under 0.01 eV (about 1% of a barrier).", "barrier_eV": 1.81}], "zero-point_change_eV": 0.0, "rates": {"100 °C": {"prefactor_THz": 36.0, "log10_of_the_rate_per_second": {"r²SCAN": -10.1, "HSE06": -9.8, "DD-PBE0": -9.6, "HISS": -9.4, "HSE06, relaxed": -9.8}, "range_in_decades": 0.7}, "250 °C": {"prefactor_THz": 42.0, "log10_of_the_rate_per_second": {"r²SCAN": -3.2, "HSE06": -3.0, "DD-PBE0": -2.9, "HISS": -2.7, "HSE06, relaxed": -3.0}, "range_in_decades": 0.5}, "400 °C": {"prefactor_THz": 46.0, "log10_of_the_rate_per_second": {"r²SCAN": 0.6, "HSE06": 0.7, "DD-PBE0": 0.8, "HISS": 0.9, "HSE06, relaxed": 0.7}, "range_in_decades": 0.4}}}]}], "note_on_the_runs": "A run of rough relaxations has up to four, with the time of all and the steps of the longest.", "run_times": ["rough r²SCAN relaxations of a search, in our DFT code, 14 runs (173 atoms): 297 to 1,489 s each on 4 vCPUs (AMD EPYC, Intel Xeon).", "rough r²SCAN bands, with their saddles and descents, in our DFT code, 26 runs (173 atoms): 469 to 8,612 s each on 4 vCPUs (AMD EPYC, Intel Xeon).", "rough r²SCAN bands, with their saddles and descents, in our DFT code, 36 runs (173 atoms): 105 to 2,500 s each on 8 vCPUs (AMD EPYC, AMD EPYC 9755, Intel Xeon).", "rough r²SCAN bands, with their saddles and descents, in our DFT code, 61 runs (173 atoms): 10 to 70 s each on one H100.", "rough r²SCAN relaxations of a search, in our DFT code, 4 runs (173 atoms): 16 to 44 s each on one H100.", "a rough r²SCAN saddle and its descents, in our DFT code, 2 runs (173 atoms): 257 to 604 s each on 4 vCPUs (AMD EPYC, Intel Xeon).", "r²SCAN saddle search and single point, in our DFT code (173 atoms): 331 s on 8 vCPUs (AMD EPYC 9755).", "single points in HSE06, DD-PBE0, HISS, with the search for lower states, in our DFT code, 10 runs (173 atoms): 36 to 53 s each on one H100.", "HSE06 saddle search and single point, in our DFT code, 5 runs (173 atoms): 27 to 41 s each on one H100.", "r²SCAN relaxation and single point, in our DFT code (173 atoms): 258 s on 8 vCPUs (AMD EPYC 9755).", "HSE06 relaxation and single point, in our DFT code, 5 runs (173 atoms): 20 to 30 s each on one H100.", "the whole cell's rough r²SCAN force constants, by finite differences, in our DFT code, 8 runs (173 atoms): 162 to 199 s each on one H100.", "r²SCAN saddle search and single point, in our DFT code, 4 runs (173 atoms): 14 to 26 s each on one H100.", "r²SCAN relaxation and single point, in our DFT code, 4 runs (173 atoms): 13 to 22 s each on one H100.", "single point with r²SCAN, then the RPA, in our DFT code, 4 runs (173 atoms): 83 to 96 s each on one H100.", "single points in r²SCAN, HSE06, DD-PBE0, HISS, with the search for lower states, in our DFT code, 2 runs (173 atoms): 56 s each on one H100."]}